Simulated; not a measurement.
{"formula": "Y5Mn2C7", "space_group": "Cmmm", "property": "orbital make-up of the electronic states", "method": {"name": "r²SCAN, with Löwdin's projections of the states", "program": "our DFT code", "known_error": "In our tests on 61 crystals, our DFT code and VASP agreed within 0.05 eV on a centre and 1 point on a share nine times in ten, but another choice of orbitals often changes a share by 10 to 60% of itself, and typically moves a centre by 0.1 eV, or by 0.3 for an early metal's d and 0.7 for a metal's p."}, "notes": ["Our DFT code projects the states on free atoms' orbitals, made orthogonal by Löwdin's method, and our own script averages over energy, so counts and shares are approximate.", "A shell's centre is the mean energy of the middle 80% of its filled states, over all its element's atoms, and its marks are the means around their 10% and 90% points. Its count includes its share of the bonds, so a formally empty shell has one too.", "Energies are from the Fermi level, and states are counted down to −12 eV, or −17 for Y 4d and C 2p. A shell may have gaps between its marks, so its centre is a mean and needn't be a level. Weight in a distant band can pull a mark far out, and the centre too.", "Densities of states are of both spins, and are converged to about 5%, except beside narrow peaks and in dips. Those at the Fermi level are averaged over about 0.1 eV, so beside a steep edge they take in its tail.", "The rest of the states lies in shells that aren't named, such as most elements' outer s, or in no orbital, as between the atoms. Most metals' empty p shells aren't projected on, so their neighbours' counts and shares take in part of that weight.", "The d shell of Y is wide enough to take in part of the neighbours' states, so its weight in the filled states and at the Fermi level can be too high.", "The remaining notes are on the crystal's structure and ground state.", "r²SCAN can give a metal moments that are too large, or that the real one lacks, and can choose the wrong order."], "values": {"filled_shells": {"Y 4d": {"electrons_per_atom": 2.0, "centre_eV": -3.1, "lower_mark_eV": -9.2, "upper_mark_eV": -0.6}, "Mn 3d": {"electrons_per_atom": 5.5, "centre_eV": -2.65, "lower_mark_eV": -4.3, "upper_mark_eV": -0.7}, "C 2p": {"electrons_per_atom": 3.3, "centre_eV": -3.34, "lower_mark_eV": -7.7, "upper_mark_eV": -1.1}}, "states_at_the_fermi_level_per_eV_per_atom": 0.15, "mean_states_per_eV_per_atom_in_ranges_from_the_fermi_level": {"−1.5 to 0 eV": 0.42, "−0.3 to 0 eV": 0.27, "0 to 0.3 eV": 0.13, "0 to 1.5 eV": 0.33}, "shares_at_the_fermi_level_percent": {"Y 4d": 39, "Mn 3d": 30, "C 2p": 23, "the rest": 8}, "states_at_the_fermi_level_per_eV_per_atom_of_its_element": {"Y 4d": 0.16, "Mn 3d": 0.32, "C 2p": 0.07}}, "structure": {"cell": {"a": 7.86, "b": 14.459, "c": 3.496}, "sites": [["Y", "2a", 0, 0, 0], ["Y", "8q", 0.2073, 0.3669, 0.5], ["Mn", "4i", 0, 0.2104, 0], ["C", "2b", 0.5, 0, 0], ["C", "4e", 0.25, 0.25, 0], ["C", "4g", 0.3294, 0, 0], ["C", "4j", 0, 0.1256, 0.5]], "relaxed_in": "r²SCAN", "starting_structure": "a guess, made by putting other elements into a structure that a learned potential had relaxed, and scaling its cell"}, "ground_state": {"method": "r²SCAN", "program": "our DFT code", "energy_above_hull_meV_per_atom": 61, "magnetic_order": "antiferromagnetic"}, "notes_on_the_results": {"notes": ["Within 1.5 eV of the Fermi level the density of states, per eV and atom and averaged over about 0.1 eV, is highest (0.69) at the lower end of that range. Within 1.5 eV of the Fermi level it is lowest (0.13) at +0.10 eV."]}, "run_times": {"this_property": ["Our DFT code, r²SCAN single point with density of states (14 atoms, 250 k-points, 1,900-point k-mesh for the density of states, spin-polarised): 2.4 min on 16 vCPUs (AMD EPYC)."]}}